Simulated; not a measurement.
{"formula": "InMo4Se8", "space_group": "F-43m", "property": "band gap", "method": {"name": "HSE06, without phonons or spin–orbit coupling", "program": "dft", "known_error": "We have no test on such magnets, and in our tests on 44 magnetic insulators of 3d metals HSE06 missed the measured gap by 0.7 eV on average."}, "notes": ["HSE06 with spin–orbit coupling isn't set up here for magnets.", "Spin–orbit coupling, which is left out, may change this gap.", "An atomic sphere holds only a third to three quarters of a 4d or 5d ion's spin.", "Coordinates of k are in the reciprocal axes of the conventional cell.", "The remaining notes are on the crystal's structure and ground state.", "r²SCAN can choose the wrong magnetic order, or give one to a crystal that really has none."], "caution": "Some of these results are doubtful; see the notes after them.", "values": {"band_gap_eV": 0.96, "gap_type": "direct", "valence_top_at": "X", "conduction_bottom_at": "X", "least_direct_gap_eV": 0.96, "band_gap_with_spin_orbit_eV": null, "sizes_of_the_largest_moments_within_atomic_spheres_μB": {"Mo": 0.25}}, "structure": {"cell": {"a": 10.394}, "sites": [["In", "4a", 0, 0, 0], ["Mo", "16e", 0.4011, 0.4011, 0.4011], ["Se", "16e", 0.1411, 0.1411, 0.1411], ["Se", "16e", 0.6335, 0.6335, 0.6335]], "relaxed_in": "r²SCAN", "starting_structure": "a guess, made by putting other elements into another crystal's structure, and relaxing or resizing it with learned potentials"}, "ground_state": {"method": "r²SCAN", "program": "dft", "energy_above_hull_meV_per_atom": 36, "band_gap_eV": 0.36, "magnetic_order": "ferromagnetic", "kind_of_order_is_decided_in_this_method": false}, "notes_on_the_results": {"notes": ["Both edges belong to the minority spin.", "The valence bands are as high at a point near k = (0.75, 0.09, 0), to within 0.01 eV.", "HSE06 can hold up moments and open a false gap in a compound of a 4d or 5d metal that is really a metal, as many ruthenates and molybdates are.", "The remaining notes are on the crystal's structure and ground state.", "The magnetic order is undecided, since the lowest states are too close to rank with confidence.", "A distortion to a lower symmetry strains the crystal by up to 1.0% and shifts atoms by up to 0.05 Å, which is averaged out in the structure that is given."]}, "run_times": {"this_property": ["HSE06 single point with band energies, 2 runs (13 atoms, 3×3×3 k-mesh, bands at 8 k-points, spin-polarised): 2.3 to 2.7 min each on 16 vCPUs (Intel Xeon).", "PBEsol+U single point, 2 runs (13 atoms, 2×2×2 k-mesh, spin-polarised): 9 to 17 s each on 4 vCPUs (Intel Xeon).", "PBEsol+U search for the lowest filling of the orbitals (13 atoms, 2×2×2 k-mesh, spin-polarised, light settings): 4.0 min on 4 vCPUs (Intel Xeon).", "Together these used 97 vCPU-minutes."]}}